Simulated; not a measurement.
{"film": "amorphous In–Sb oxide (In:Sb = 5:1)", "defect": "one H in an oxygen vacancy", "series": "Single H atoms in oxygen vacancies in amorphous In–Sb oxide (In:Sb = 5:1), from site to site", "method": "Plane-wave PAW DFT in our DFT code, at the one k-point (¼, ¼, ¼) and at the film's own fixed lattice. r²SCAN found the structures, with the middle of a smooth cutoff at 330 eV in the searches and then at 540 eV. HSE06, DD-PBE0 and HISS are single points at those structures, at 510 eV. DD-PBE0 has 1/ε∞ = 0.25 of exact exchange, by the film's calculated ε∞, and HISS is a double range-separated hybrid. An even number of electrons was relaxed without spin, and then tested for a lower magnetic state in r²SCAN, but in the hybrids only at saddles with a narrow gap. \"HSE06, relaxed\" is no single point, but has each structure converged again in HSE06. At each charge DFT relaxed starting structures about the site, and for a full shell that stayed there a learned potential proposed more. The lowest form at the site was taken, which needn't be the lowest in the cell. Where hops were searched, it then settled, step by step, into any lower minimum that it reaches with its electrons kept, either over less than 0.2 eV or, if that minimum is no hop away, by a way no higher than its lowest hop. Values are for the settled form unless they say otherwise. Only forms with the H on metal were searched, and a hydroxyl beside trapped electrons may lie lower, as one did by 1.1 eV in r²SCAN in a cell of amorphous SnO₂. Further electrons count as the defect's if a metal within 4.2 Å of the H has a good share of them, so their trap may be a new bond beside it. Some starts at −1 moved metals, an O or the H by 1 to 3 Å to make room for one, and how fast such a form arises is unknown. The learned potential followed up only the first round of those starts, and only where that gave a new or lower form. A hop moves an O or H by over 1.5 Å to another site, or changes what an H is bonded to. It keeps any trapped electrons at every minimum and saddle on its way, and in r²SCAN has a barrier back of at least 0.15 eV. Its barrier is r²SCAN's highest saddle over the start, with no zero-point energy or correction for images. Where it has several, those within 0.1 eV of that one were tested too, and some lower ones, as where its prefactor is large. Its rate adds the waiting time over any of them that lengthens the wait by a quarter or more in some method. An untested one may still be the slowest. A rate is along that one way, and counts no time in any minimum but the start. A hop's end may fall further. A single hop may be undone, so these aren't the activation energies of diffusion. Climbing-image nudged elastic bands (NEBs) ran towards the likeliest neighbouring minima. A saddle was sought at each hump, and any that converged was relaxed down both sides, until saddles, or NEBs with no hump, joined the two ends, or a few rounds had run. The lowest hops found are given, with each sort of end in turn. Rates are from harmonic transition-state theory with quantum modes and no thermal expansion, times Skodje and Truhlar's tunnelling factor for a parabolic barrier. A prefactor is one saddle's rate divided by exp(−barrier/kT), so it includes the zero-point energy, which the barrier leaves out. Every method's rate has r²SCAN's prefactor, in which any other mode within 15 cm⁻¹ of zero counts as 15. The modes are the whole cell's, at the lower cutoff. Structures and charges are r²SCAN's. A metal counts as bonded to O and to H within 2.65 and 2.45 Å for In and 2.55 and 2.25 Å for Sb. A bond to O is broken or made if it passes that by 0.15 Å on both sides. Coordinates are in Å from the O, the vacant site, the H or the middle of two H.", "film's_making": "The film is modelled by 6 cubic and periodic cells of 160 atoms, with no surface and no hydrogen of their own. They're fully oxidised (In at +3, Sb at +5), so no cation dopes them, and they have no carriers. A learned potential cooled each from a melt, at 30 K/ps from 1,900 to 700 K, at no pressure. Its cations began mixed at random, and cells so small can't show whether they would separate. 4 more of this film's cells were dropped for an O–O bond. r²SCAN relaxed the cells to zero pressure, though a cube keeps a shear stress, mostly of 1 to 2 GPa, and aged them: it put a vacancy (neutral, and +2) or a proton at each O, or a hydride beside each metal atom, relaxed, undid that and relaxed again, and kept forms that were over 0.04 eV lower with no O–O or metal–metal bond. A wider search can still find lower ones. A sputtered or ALD film isn't made so, and its structure may differ.", "known_errors": "A random sample of defects was repeated, across some tens of amorphous oxides of In or Sn with various other cations. At the same structures, 55 r²SCAN barriers differed in VASP by 0.04 eV (root mean square; 5% of their mean). Against the RPA at the same structures, 227 barriers differed by 14% of their mean in r²SCAN, 8% in HSE06, 7% in DD-PBE0 and 18% in HISS (root mean squares). On average r²SCAN's were 7% lower, and HISS's 7% higher. The following tests are of the same methods in amorphous In–Ga–Zn oxides, and not in this film. At 34 sites r²SCAN's search was repeated with twice the effort and another seed. Of their 50 lowest barriers, 37 stayed within 0.05 eV. The rest moved by a median of 24%, and three several-fold, mostly as the defect began in another form. At the full cutoff and with opposite finite differences, 12 hops' r²SCAN prefactors moved by 0.08 of a decade (root mean square; 20%), but the harmonic approximation itself wasn't tested. Converged again in cells eight times as large, in r²SCAN at the lower cutoff, 61 barriers moved by 0.10 eV (root mean square; 12% of their mean), and most where the defect rearranges the film widely. Nine more had saddles whose filled level lay over r²SCAN's conduction edge or within 0.3 eV of it, and at least four of those ionised. Even with their electrons kept at the defect, the nine fell by 25% on average (17% in HSE06 at those structures), and two by over 75%.", "lab_check": "Nothing that this method gives for defects in this film has been checked against measurements. Against six measured amorphous oxides with Sn or Mg, HSE06's gaps were on average 31% too narrow, and HISS's and DD-PBE0's 12 and 15% off (root mean squares). What follows is of the same method in oxides of In, Ga and Zn alone. We found no measured barrier or rate that is known to be this defect's, so these values are unchecked. Models of films' anneals and transistors' drift that were built on like calculations have missed their tests against measurements.", "cell": {"atoms": "In50 Sb10 O100", "side_Å": 12.75, "film's_density_g/cm³": 6.74}, "site": "cell 5, site 125 (In3Sb), an O that was chosen at random, apart from its cell's others", "charges": [{"charge": "+1", "start": {"vacant_O_site_in_the_perfect_film,_which_isn't_the_chosen_one": {"its_metals_(and_how_many_O_each_has)": "Sb at 1.98 Å (6 O), In at 2.12 Å (6 O), In at 2.38 Å (6 O), In at 2.44 Å (7 O)", "Bader_charge_e": -1.3, "electron's_potential_energy_over_the_mean_at_O_eV": -0.08}, "hydrogen_is": "H on metal", "hydrogen": [{"nearest_O_Å": 2.449, "its_metals": "Sb at 1.74 Å (5 O)", "Bader_charge_e": -0.4}]}, "search": "85 relaxations at neighbouring places, 38 NEBs and 53 saddles", "ionising": "It can give electrons to the conduction band, as it becomes a hydroxyl. In r²SCAN the lowest such way found has its top 0.64 eV over the start. That is only an upper bound, and has no rate, since the band lies well over its true edge at this k-point.", "hops": [{"hop": "from H on metal to a hydroxyl", "saddles_on_the_way": 4, "H_moves_Å": [2.48], "film's_change": {"furthest_move": "O by 1.50 Å", "move_over_0.5_Å": "17 O and 12 In", "bonds_broken": "14 In–O", "bonds_made": "14 In–O"}, "saddle": {"its_unstable_mode_moves_most": "H", "hydrogen": [{"nearest_O_Å": 1.474, "its_metals": "Sb at 1.79 Å (5 O)", "Bader_charge_e": -0.02}], "atoms_within_3.5_Å_of_the_moving_H_xyz": "H 0.00 0.00 0.00; O 0.82 -0.09 -1.22; Sb -1.49 -0.39 0.92; O -1.56 -2.00 -0.22; O -2.41 0.37 -0.82; In 2.45 -0.91 -0.02; In 1.33 1.96 -1.27; O 2.61 1.22 0.36; O -1.64 1.26 2.10; O 1.69 -1.97 1.59; O -1.00 -1.52 2.44; In -2.26 -1.38 -2.19; O -0.35 2.32 -2.55; O 0.84 3.38 0.26; In 1.20 -0.67 -3.22", "imaginary_wavenumber_cm⁻¹": 815}, "end": {"hydrogen_is": "a hydroxyl", "hydrogen": [{"nearest_O_Å": 0.975, "next_O_Å": 1.99, "between_those_O_Å": 2.95, "nearest_O's_metals": "In at 2.15 Å (5 O), In at 2.24 Å (6 O), In at 2.25 Å (6 O)", "Bader_charge_e": 0.6}], "trapped_electrons": {"of_the_highest_filled_level": "Sb with 5 O has 27% (and gains 0.97 e)"}}, "end_over_the_start_eV": {"r²SCAN": -0.52, "HSE06": -0.64, "DD-PBE0": -0.64, "HISS": -0.64, "HSE06, relaxed": -0.65}, "barrier_eV": {"r²SCAN": 0.5, "HSE06": 0.46, "DD-PBE0": 0.47, "HISS": 0.53, "HSE06, relaxed": 0.46}, "barrier's_range_across_methods": {"eV": 0.07, "percent_of_their_mean": 15}, "zero-point_change_eV": -0.05, "other_saddles_that_slow_it": [{"over_r²SCAN's_highest_eV": {"r²SCAN": -0.1, "HSE06": 0.06, "DD-PBE0": 0.05, "HISS": 0.12}, "imaginary_wavenumber_cm⁻¹": 64, "zero-point_change_eV": -0.05, "prefactor_THz": {"100 °C": 36.0, "250 °C": 31.0, "400 °C": 29.0}}], "rates": {"100 °C": {"prefactor_THz": 11.0, "log10_of_the_rate_per_second": {"r²SCAN": 6.2, "HSE06": 6.3, "DD-PBE0": 6.3, "HISS": 4.8, "HSE06, relaxed": 6.4}, "range_in_decades": 1.6, "H's_rate_over_D's": 2.2}, "250 °C": {"prefactor_THz": 6.2, "log10_of_the_rate_per_second": {"r²SCAN": 7.9, "HSE06": 8.1, "DD-PBE0": 8.0, "HISS": 7.1, "HSE06, relaxed": 8.2}, "range_in_decades": 1.0, "H's_rate_over_D's": 1.7}, "400 °C": {"prefactor_THz": 4.9, "log10_of_the_rate_per_second": {"r²SCAN": 8.9, "HSE06": 9.0, "DD-PBE0": 9.0, "HISS": 8.4, "HSE06, relaxed": 9.1}, "range_in_decades": 0.7, "H's_rate_over_D's": 1.6}}, "notes": ["Its rates, and H's over D's (in r²SCAN), count the other saddle given too, while the barrier and the prefactor beside them are those of r²SCAN's highest alone. A height over it is from single points at both saddles, as the search left them, with spin tested only at a narrow gap. Relaxed HSE06 takes HSE06's."]}, {"hop": "from H on metal to a hydroxyl", "saddles_on_the_way": 3, "H_moves_Å": [0.84], "film's_change": {"furthest_move": "O by 1.59 Å", "move_over_0.5_Å": "3 O and 1 In", "bonds_broken": "4 In–O", "bonds_made": "4 In–O"}, "saddle": {"its_unstable_mode_moves_most": "H", "hydrogen": [{"nearest_O_Å": 1.395, "next_O_Å": 2.47, "between_those_O_Å": 2.62, "nearest_O's_metals": "In at 2.04 Å (5 O), In at 2.14 Å (5 O), In at 2.25 Å (6 O)", "its_metals": "Sb at 1.89 Å (5 O)", "Bader_charge_e": 0.07}], "atoms_within_3.5_Å_of_the_moving_H_xyz": "H 0.00 0.00 0.00; O 1.31 0.40 -0.26; Sb -1.73 -0.67 0.36; O 0.16 -0.59 -2.39; In 1.74 -1.53 -1.07; In 1.67 1.55 1.38; In 0.65 1.51 -2.10; O -2.00 1.04 1.53; O -1.22 -1.84 1.87; O -1.58 -2.37 -0.74; O 1.50 -2.44 0.77; O -2.66 -0.07 -1.37; O 0.54 2.95 -0.54; In -1.35 2.81 0.54; O 0.08 2.61 2.25", "imaginary_wavenumber_cm⁻¹": 945}, "end": {"hydrogen_is": "a hydroxyl", "hydrogen": [{"nearest_O_Å": 1.002, "next_O_Å": 2.45, "between_those_O_Å": 2.66, "nearest_O's_metals": "In at 2.08 Å (4 O), In at 2.22 Å (5 O), In at 2.45 Å (6 O)", "Bader_charge_e": 0.49}], "trapped_electrons": {"of_the_highest_filled_level": "Sb with 5 O has 18% (and gains 0.89 e)"}}, "end_over_the_start_eV": {"r²SCAN": 0.43, "HSE06": 0.48, "DD-PBE0": 0.5, "HISS": 0.77, "HSE06, relaxed": 0.49}, "barrier_eV": {"r²SCAN": 0.82, "HSE06": 0.94, "DD-PBE0": 0.95, "HISS": 1.2, "HSE06, relaxed": 0.97}, "barrier's_range_across_methods": {"eV": 0.38, "percent_of_their_mean": 39}, "zero-point_change_eV": -0.12, "rates": {"100 °C": {"prefactor_THz": 1900.0, "log10_of_the_rate_per_second": {"r²SCAN": 4.2, "HSE06": 2.5, "DD-PBE0": 2.4, "HISS": -1.0, "HSE06, relaxed": 2.2}, "range_in_decades": 5.2, "H's_rate_over_D's": 2.7}, "250 °C": {"prefactor_THz": 710.0, "log10_of_the_rate_per_second": {"r²SCAN": 7.0, "HSE06": 5.8, "DD-PBE0": 5.7, "HISS": 3.3, "HSE06, relaxed": 5.5}, "range_in_decades": 3.7, "H's_rate_over_D's": 1.9}, "400 °C": {"prefactor_THz": 470.0, "log10_of_the_rate_per_second": {"r²SCAN": 8.5, "HSE06": 7.6, "DD-PBE0": 7.5, "HISS": 5.7, "HSE06, relaxed": 7.4}, "range_in_decades": 2.9, "H's_rate_over_D's": 1.7}}}, {"hop": "the O about the H rearrange", "saddles_on_the_way": 1, "H_moves_Å": [1.38], "film's_change": {"furthest_move": "O by 1.93 Å", "move_over_0.5_Å": "4 O", "bonds_broken": "5 In–O", "bonds_made": "3 In–O"}, "saddle": {"its_unstable_mode_moves_most": "O", "hydrogen": [{"nearest_O_Å": 2.468, "its_metals": "In at 1.83 Å (4 O), In at 2.06 Å (5 O)", "Bader_charge_e": -0.42}], "moving_O's_metals": "Sb at 1.87 Å (5 O), In at 2.07 Å (6 O)", "atoms_within_3.5_Å_of_the_moving_O_xyz": "O 0.00 0.00 0.00; Sb -0.66 -1.62 -0.65; In -0.11 2.05 -0.26; H 2.22 -1.11 0.45; O 1.39 1.83 1.40; O 0.05 -2.64 0.85; O -1.41 -0.95 -2.33; O -2.45 -1.65 0.06; O -1.45 1.82 1.82; In 2.86 0.60 0.46; In -2.64 0.10 1.45; O -1.54 2.00 -1.86; O 1.77 2.21 -1.39; In 0.17 1.23 3.01; O 0.43 -0.81 3.27", "imaginary_wavenumber_cm⁻¹": 106}, "end": {"hydrogen_is": "H on metal", "hydrogen": [{"nearest_O_Å": 2.439, "its_metals": "In at 1.83 Å (4 O), In at 1.98 Å (5 O)", "Bader_charge_e": -0.41}]}, "end_over_the_start_eV": {"r²SCAN": 1.65, "HSE06": 1.8, "DD-PBE0": 1.8, "HISS": 2.05, "HSE06, relaxed": 1.82}, "barrier_eV": {"r²SCAN": 1.84, "HSE06": 1.93, "DD-PBE0": 1.94, "HISS": 2.12, "HSE06, relaxed": 1.93}, "barrier's_range_across_methods": {"eV": 0.28, "percent_of_their_mean": 14}, "zero-point_change_eV": -0.05, "rates": {"100 °C": {"prefactor_THz": 140.0, "log10_of_the_rate_per_second": {"r²SCAN": -10.7, "HSE06": -11.9, "DD-PBE0": -12.0, "HISS": -14.5, "HSE06, relaxed": -11.9}, "range_in_decades": 3.8, "H's_rate_over_D's": 1.2}, "250 °C": {"prefactor_THz": 120.0, "log10_of_the_rate_per_second": {"r²SCAN": -3.6, "HSE06": -4.5, "DD-PBE0": -4.6, "HISS": -6.4, "HSE06, relaxed": -4.5}, "range_in_decades": 2.7, "H's_rate_over_D's": 1.1}, "400 °C": {"prefactor_THz": 110.0, "log10_of_the_rate_per_second": {"r²SCAN": 0.3, "HSE06": -0.4, "DD-PBE0": -0.4, "HISS": -1.8, "HSE06, relaxed": -0.4}, "range_in_decades": 2.1, "H's_rate_over_D's": 1.1}}}]}], "note_on_the_runs": "A run of rough relaxations has up to four, with the time of all and the steps of the longest.", "run_times": ["rough r²SCAN relaxations of a search, in our DFT code, 25 runs (160 atoms): 415 to 1,946 s each on 4 vCPUs (AMD EPYC, Intel Xeon).", "rough r²SCAN bands, with their saddles and descents, in our DFT code, 38 runs (160 atoms): 181 to 5,710 s each on 4 vCPUs (AMD EPYC, Intel Xeon).", "r²SCAN saddle search and single point, in our DFT code, 4 runs (160 atoms): 330 to 475 s each on 8 vCPUs (Intel Xeon).", "single points in HSE06, DD-PBE0, HISS, with the search for lower states, in our DFT code, 5 runs (160 atoms): 610 to 1,450 s each on 16 vCPUs (AMD EPYC, Intel Xeon).", "HSE06 saddle search and single point, in our DFT code, 3 runs (160 atoms): 1,280 to 1,945 s each on 16 vCPUs (AMD EPYC, Intel Xeon).", "r²SCAN relaxation and single point, in our DFT code, 3 runs (160 atoms): 262 to 356 s each on 8 vCPUs (Intel Xeon).", "HSE06 relaxation and single point, in our DFT code, 3 runs (160 atoms): 425 to 925 s each on 16 vCPUs (AMD EPYC).", "the whole cell's rough r²SCAN force constants, by finite differences, in our DFT code, 7 runs (160 atoms): 168 to 200 s each on one H100.", "single points in HSE06, DD-PBE0, HISS, with the search for lower states, in our DFT code (160 atoms): 1,261 s on 32 vCPUs (AMD EPYC).", "single points in r²SCAN, HSE06, DD-PBE0, HISS, with the search for lower states, in our DFT code, 4 runs (160 atoms): 39 to 60 s each on one H100."]}